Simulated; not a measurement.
{"series": "Adsorption of oxidants on hydroxylated α-Al₂O₃(0001), with 5.1 terminal OH and 5.1 bridging OH per nm²", "what_changes": "the oxidant", "about": "These values are gathered from the members' own records, and the series may have further members that aren't given here. A pair of members is compared in the methods that have both. The methods disagree on it if two put it in opposite orders, each by more than any stated margin, and it's otherwise too close to tell if one is within that margin. Signs are counted likewise. A percentage is null where the mean size is within the margin. Agreement between methods doesn't show that they're right.", "quantities": [{"quantity": "adsorption energy, in eV", "methods_and_checks": ["Plane-wave PAW DFT, with one adsorbate in a periodic slab's cell. A learned potential proposed the poses, r²SCAN+rVV10 relaxed the best, and the other functionals took its lowest structure, which they relaxed again on metals and left as it was elsewhere, so another form may be lower in them. Each value is for the lowest structure found in which the adsorbate stays whole, counted from the clean slab and the free adsorbate, and is negative for binding. A member that reacted in every start, or in effect in its lowest structure, is missing. Reactions weren't searched for and no barrier was calculated, so a member with no remark on a lower product may be only metastable too. Members can also differ in their cell, as each one's coverage shows, and unlike surfaces in their slab's thickness and in how fully they're ended."], "members": [{"member": "H2O", "note": "0.7 per nm²; hydrogen-bonded; its class is unchecked against measurements", "r²SCAN+rVV10": -1.04, "rev-vdW-DF2": -0.95, "RPBE-D3": -0.85, "HSE06-D3": -0.97, "ωB97M-V": -0.93}, {"member": "O2", "note": "0.7 per nm²; hydrogen-bonded; its class is unchecked against measurements", "r²SCAN+rVV10": -0.12, "rev-vdW-DF2": -0.07, "RPBE-D3": -0.07, "HSE06-D3": -0.08, "ωB97M-V": -0.1}, {"member": "O3", "note": "0.7 per nm²; O bonded to the surface's Al at 1.98 Å, with 1 O–H bond of the slab opened; its class is unchecked against measurements", "r²SCAN+rVV10": -0.49, "rev-vdW-DF2": -0.39, "RPBE-D3": -0.13, "HSE06-D3": -0.01, "ωB97M-V": -0.02}], "agreement": {"margin": 0.05, "all methods": {"on_each_member's_sign": {"agree": 2, "disagree": 0, "too_close_to_tell": 1}, "on_each_pair's_order": {"agree": 2, "disagree": 1}}, "rev-vdW-DF2 against r²SCAN+rVV10": {"on_each_member's_sign": {"agree": 3, "disagree": 0}, "on_each_pair's_order": {"agree": 3, "disagree": 0}, "mean_difference": 0.08, "mean_absolute_difference_as_percent_of_the_mean_size": 14.5, "mean_absolute_difference_in_changes_between_members_as_percent_of_their_mean_size": 5.4}, "RPBE-D3 against r²SCAN+rVV10": {"on_each_member's_sign": {"agree": 3, "disagree": 0}, "on_each_pair's_order": {"agree": 3, "disagree": 0}, "mean_difference": 0.2, "mean_absolute_difference_as_percent_of_the_mean_size": 36.4, "mean_absolute_difference_in_changes_between_members_as_percent_of_their_mean_size": 33.7}, "HSE06-D3 against r²SCAN+rVV10": {"on_each_member's_sign": {"agree": 2, "disagree": 0, "too_close_to_tell": 1}, "on_each_pair's_order": {"agree": 2, "disagree": 1}, "mean_difference": 0.197, "mean_absolute_difference_as_percent_of_the_mean_size": 35.8, "mean_absolute_difference_in_changes_between_members_as_percent_of_their_mean_size": 47.8}, "ωB97M-V against r²SCAN+rVV10": {"on_each_member's_sign": {"agree": 2, "disagree": 0, "too_close_to_tell": 1}, "on_each_pair's_order": {"agree": 2, "disagree": 1}, "mean_difference": 0.2, "mean_absolute_difference_as_percent_of_the_mean_size": 36.4, "mean_absolute_difference_in_changes_between_members_as_percent_of_their_mean_size": 48.9}}}]}